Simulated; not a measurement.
{"reaction": "Rh(CH2CHCH2)3 + SiH3N(CH3)2 → Rh(CH2CHCH2)2(N(CH3)2) + SiH3CH2CHCH2", "what": "Exchange of ligands in the gas: CH2CHCH2 on Rh changes places with N(CH3)2 on the Si of SiH3N(CH3)2.", "abbreviations": {"CH2CHCH2": "allyl"}, "about": "One reaction of two uncharged molecules in the gas. The first is a precursor for atomic layer or chemical vapour deposition, a fragment of one or the product of its earlier exchanges, and the other a co-reactant, etchant, by-product or radical that it may meet. Such reactions run where doses overlap, and are only analogues of those on a surface. The reaction was listed by rule, so the same pair may react faster in another way, and its molecules may never have been made. Each is taken as a monomer, though some, such as BH3 and many of Al's, dimerise. Formulas show which atoms are joined, and no multiple bonds.", "method": {"program": "PySCF 2.15.1, in Gaussian basis sets with density fitting. Elements beyond Kr have scalar-relativistic core potentials, and lighter ones no relativity.", "search": "The learned potential OrbMol-v2 searched each molecule's shapes, conformers and spins. It sought the path from random guesses with the bonds half made, and by drawing the free molecules together, and followed each saddle down on both sides. Isomers of one complex are taken to interconvert freely.", "structures": "The lowest few forms of each molecule and the lowest path's saddles were relaxed in ωB97X-D3(BJ), in def2-TZVP with def2-SVP on C and H. So were that path's intermediates, and the reactants' complex and the deepest one where the potential binds them by over 34 kJ/mol, in one whole spin. That functional also gave the harmonic vibrations (by finite differences), the dipoles, the Mayer bond orders and the Hirshfeld charges, whose free atoms are spherical, spin-restricted Hartree–Fock ones.", "energies": "Single points on those structures in def2-TZVPD, with no counterpoise correction. ωB97M-V is the main method, and each molecule has the spin that is lowest in it. Open shells are unrestricted, and so is a singlet saddle, pair's complex or molecule with a partly filled d shell, where ωB97X-D3(BJ) finds that lower. Those states were tested for stability only in that functional, from which the others start. The d⁰ molecules of Cr, Ru and Os were tested too, unless a doubt says otherwise, but are taken as open shells only where all four functionals prefer that by 8 kJ/mol or more, since exact exchange favours it. Other singlet molecules are restricted and untested. r²SCAN has no exact exchange, and usually puts barriers too low. Spin–orbit coupling is left out, but for the levels of free O, OH and halogen atoms, which are from separate first-order PBE0 runs in our DFT code.", "thermal_terms": "Ideal gases at 1 bar, of rigid rotors with unscaled harmonic vibrations, each in one conformer. The entropy of modes under about 100 cm⁻¹ is damped by Grimme's formula. All the methods share these terms.", "rates": "Transition-state theory from the free reactants over each saddle, with Eckart's tunnelling. That is in series with their meeting, as hard spheres 5 Å across, and with the products' parting, by detailed balance with such a meeting (or for a single product, with its falling apart at kT/h). They're forward rates, in the limit of high pressure, with any complex in a steady state. An error of 10 kJ/mol changes one eightfold at 300 °C. The shared entropies' error can be tenfold too, and isn't in the spread.", "starts": "The second search also started from like pairs' saddles."}, "known_errors": ["Against measurements on small molecules, ωB97M-V missed three of our five marks. Its reaction enthalpies are off by 7 kJ/mol on average (8%) in 27 cases with no transition metal, which passed, and by 20 (24%) in 14 with one, which missed. Its 16 rates of abstraction are off threefold on average, which passed. Its 12 other rates are off twentyfold, and their changes between like cases by 106%, which missed. The worst are its only two of transition metals: Ti(NMe2)4 with NH3 is ten million times too slow, for no known reason, and Fe(CO)4 with H2, which changes spin, 20,000 times too fast. Its 20 activation energies are off by 7 kJ/mol (42%), which missed. In that order CCSD(T), which lacks that Ti case, is off by 6%, 16%, elevenfold, eightfold and 21%. Four more cases have no calculated rate. Nearly all the rates are of silanes and germanes, and none is of Mo, W, Ru, Rh or Ir, nor of an exchange between centres, a silylation, an addition to an oxo or a transfer of O.", "In 47 random cases with a rate, most of them small, a separate search from other random starts gave one over ten times higher in 1 (2%), by 300,000 times, and over ten times lower in 2.", "DFT refines only the potential's lowest saddle for a stage, unless that fails. "], "molecules": {"Rh(CH2CHCH2)3": {"spin": "singlet", "reacting_bonds": ["Rh–C 2.13 Å, order 0.49; summed over that group's 3 donor atoms, 1.77"], "charges_e": ["Rh +0.39"], "dipole_D": 0.42, "symmetry_number": 1}, "SiH3N(CH3)2": {"spin": "singlet", "reacting_bonds": ["Si–N 1.72 Å, order 1.11"], "charges_e": ["Si +0.34"], "dipole_D": 1.06, "symmetry_number": 1}, "Rh(CH2CHCH2)2(N(CH3)2)": {"spin": "singlet", "reacting_bonds": ["Rh–N 1.98 Å, order 0.66"], "charges_e": ["Rh +0.40"], "dipole_D": 1.62, "symmetry_number": 1}, "SiH3CH2CHCH2": {"spin": "singlet", "reacting_bonds": ["Si–C 1.88 Å, order 1.03"], "charges_e": ["Si +0.31"], "dipole_D": 0.57, "symmetry_number": 1}}, "reaction_enthalpy_at_298_K_kJ_mol": {"ωB97M-V": 130.4, "PW6B95-D3(BJ)": 122.5, "PBE0-D3(BJ)": 121.8, "r²SCAN-D4": 112.2, "range": "18.2 kJ/mol, 15% of their mean size", "signs": "agree"}, "of_which_zero_point_kJ_mol": -4.5, "reaction_entropy_at_298_K_J_mol_K": 20.3, "ωB97M-V_reaction_free_energy_at_1_bar_kJ_mol": {"100 °C": 123.3, "200 °C": 121.9, "300 °C": 120.5, "400 °C": 119.3}, "paths": [{"whole_spin": "singlet", "tries": 196, "path": "The lowest that one search found. A lower one may exist.", "another_search": "Those tries were in two searches, and the other's path is 0.1 powers of ten slower at 300 °C in ωB97M-V.", "stages": [{"saddle_between": "the reactants' complex and an intermediate with both the old and the new bonds, by descents on the potential, whose saddle is like this one", "imaginary_mode_cm-1": "239i", "enthalpy_over_the_free_reactants_at_298_K_kJ_mol": {"ωB97M-V": 118.8, "PW6B95-D3(BJ)": 109.0, "PBE0-D3(BJ)": 117.1, "r²SCAN-D4": 115.1, "range": "9.8 kJ/mol, 9% of their mean size", "signs": "agree"}, "of_which_zero_point_kJ_mol": 12.2, "entropy_at_298_K_J_mol_K": -231.1, "parting": ["Rh–C 2.30 Å, order 0.55; summed over that group's 3 donor atoms, 0.74", "Si–N 1.86 Å, order 0.72"], "forming": ["Rh–N 2.27 Å, order 0.29", "Si–C 2.18 Å, order 0.61"], "charge_on_the_first_reactants_atoms_e": 0.16, "structure_Å": "Rh 0.00 0.00 0.00; C -0.89 0.56 1.97; H -0.81 -0.36 2.54; H -0.54 1.47 2.47; C -1.80 0.69 0.92; H -2.10 1.69 0.59; C -2.07 -0.45 0.10; H -2.68 -0.31 -0.80; H -2.21 -1.42 0.58; C 0.20 -1.50 -1.64; H -0.82 -1.88 -1.71; H 0.68 -1.20 -2.57; C 1.02 -1.84 -0.55; H 2.10 -1.71 -0.67; C 0.44 -1.97 0.75; H 1.11 -2.09 1.60; H -0.51 -2.50 0.85; C -0.55 1.42 -1.72; H -1.64 1.45 -1.62; H -0.19 1.02 -2.67; C 0.19 2.44 -1.12; H -0.30 2.93 -0.27; C 1.52 2.83 -1.43; H 1.76 2.84 -2.50; H 1.89 3.71 -0.90; C 2.82 -0.07 1.42; H 2.28 -0.26 2.36; H 3.03 -1.01 0.92; H 3.80 0.39 1.67; N 2.03 0.85 0.58; C 1.93 2.09 1.40; H 2.91 2.59 1.45; H 1.20 2.79 1.01; H 1.64 1.82 2.42; Si 2.82 1.10 -1.08; H 2.17 0.58 -2.33; H 3.68 -0.14 -0.88; H 3.97 2.06 -1.20"}, {"imaginary_mode_cm-1": "93i", "enthalpy_over_the_free_reactants_at_298_K_kJ_mol": {"ωB97M-V": 115.6, "PW6B95-D3(BJ)": 115.2, "PBE0-D3(BJ)": 119.4, "r²SCAN-D4": 117.4, "range": "4.2 kJ/mol, 4% of their mean size", "signs": "agree"}, "of_which_zero_point_kJ_mol": 3.4, "entropy_at_298_K_J_mol_K": -199.6, "parting": ["Rh–C 2.58 Å, order 0.27; summed over that group's 3 donor atoms, 0.50", "Si–N 3.51 Å, order 0.02"], "forming": ["Rh–N 2.12 Å, order 0.52", "Si–C 1.88 Å, order 1.02"], "charge_on_the_first_reactants_atoms_e": 0.24, "structure_Å": "Rh 0.00 0.00 0.00; C 0.24 0.02 2.21; H 0.91 -0.80 2.48; H 0.44 0.96 2.73; C -1.10 -0.26 1.83; H -1.86 0.52 1.97; C -1.39 -1.36 1.00; H -2.41 -1.48 0.63; H -0.82 -2.28 1.11; C 0.53 -3.15 -1.26; H -0.51 -2.84 -1.08; H 0.74 -4.03 -0.63; C 1.42 -1.99 -0.90; H 1.79 -1.37 -1.72; C 1.88 -1.74 0.35; H 2.63 -0.97 0.53; H 1.61 -2.39 1.19; C -0.90 1.85 -0.30; H -1.68 2.19 0.40; H -1.19 1.89 -1.35; C 0.47 2.07 0.07; H 0.70 2.44 1.07; C 1.47 1.49 -0.71; H 1.39 1.45 -1.80; H 2.49 1.46 -0.31; C -2.09 -0.54 -2.13; H -2.60 0.46 -2.07; H -2.56 -1.19 -1.38; H -2.34 -0.95 -3.13; N -0.65 -0.50 -1.96; C -0.07 0.17 -3.10; H -0.47 -0.27 -4.04; H 1.02 0.05 -3.14; H -0.29 1.27 -3.17; Si 0.57 -3.58 -3.09; H 1.11 -2.46 -3.89; H 1.44 -4.77 -3.34; H -0.80 -3.91 -3.58"}], "lowest_complexes_found": [{"what": "a partly reacted form", "enthalpy_over_the_free_reactants_at_298_K_kJ_mol": {"ωB97M-V": 82.6, "PW6B95-D3(BJ)": 82.2, "PBE0-D3(BJ)": 84.7, "r²SCAN-D4": 84.7, "range": "2.5 kJ/mol, 3% of their mean size", "signs": "agree"}, "entropy_at_298_K_J_mol_K": -220.5, "parting": ["Rh–C 2.36 Å, order 0.41; summed over that group's 3 donor atoms, 0.76", "Si–N 2.22 Å, order 0.37"], "forming": ["Rh–N 2.19 Å, order 0.40", "Si–C 1.91 Å, order 0.97"], "charge_on_the_first_reactants_atoms_e": 0.3}]}], "rates": {"°C": [100, 200, 300, 400], "log10_rate_constant_cm3_per_molecule_and_s": {"ωB97M-V": [-35.1, -31.4, -28.9, -27.1], "PW6B95-D3(BJ)": [-33.8, -30.3, -28.1, -26.4], "PBE0-D3(BJ)": [-34.9, -31.2, -28.8, -27.0], "r²SCAN-D4": [-34.6, -31.0, -28.6, -26.9], "range": [1.3, 1.1, 0.8, 0.7]}, "ωB97M-V_log10_chance_per_collision": [-25.6, -21.9, -19.5, -17.7], "ωB97M-V_limited_at_300_°C_by": "a saddle", "ωB97M-V_tunnelling_factor_at_the_highest_saddle": [1.0, 1.0, 1.0, 1.0]}, "run_times": ["search over shapes, conformers and spins, with the learned potential OrbMol-v2, 2 runs (25 to 26 atoms): 175 to 241 s each on 16 vCPUs (AMD EPYC).", "ωB97X-D3(BJ) relaxations and vibrations, and single points in four functionals, in PySCF (25 atoms): 2,402 s on 8 vCPUs (AMD EPYC).", "search over shapes, conformers and spins, with the learned potential OrbMol-v2, 2 runs (12 to 13 atoms): 20 s each on 4 vCPUs (AMD EPYC, Intel Xeon).", "ωB97X-D3(BJ) relaxations and vibrations, and single points in four functionals, in PySCF, 2 runs (12 to 13 atoms): 223 to 245 s each on 4 vCPUs (AMD EPYC, Intel Xeon).", "ωB97X-D3(BJ) relaxations and vibrations, and single points in four functionals, in PySCF (26 atoms): 4,462 s on 16 vCPUs (AMD EPYC).", "search for a reaction's path, with the learned potential OrbMol-v2, 2 runs (38 atoms): 1,698 to 3,012 s each on 16 vCPUs (AMD EPYC, Intel Xeon).", "ωB97X-D3(BJ) saddle search and vibrations, and single points in four functionals, in PySCF, 4 runs (38 atoms): 5,884 to 12,832 s each on 16 vCPUs (AMD EPYC).", "ωB97X-D3(BJ) relaxation of a complex, its vibrations, and single points in four functionals, in PySCF, 2 runs (38 atoms): 8,828 to 9,991 s each on 16 vCPUs (AMD EPYC)."]}